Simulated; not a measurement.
{"reaction": "TaHF4 + BH3 → TaH2F3 + BH2F", "what": "Exchange of ligands in the gas: F on Ta changes places with H on the B of BH3.", "about": "One reaction of two uncharged molecules in the gas. The first is a precursor for atomic layer or chemical vapour deposition, a fragment of one or the product of its earlier exchanges, and the other a co-reactant, etchant, by-product or radical that it may meet. Such reactions run where doses overlap, and are only analogues of those on a surface. The reaction was listed by rule, so the same pair may react faster in another way, and its molecules may never have been made. Each is taken as a monomer, though some, such as BH3 and many of Al's, dimerise. Formulas show which atoms are joined, and no multiple bonds.", "method": {"program": "PySCF 2.15.1, in Gaussian basis sets with density fitting. Elements beyond Kr have scalar-relativistic core potentials, and lighter ones no relativity.", "search": "The learned potential OrbMol-v2 searched each molecule's shapes, conformers and spins. It sought the path from random guesses with the bonds half made, and by drawing the free molecules together, and followed each saddle down on both sides. Isomers of one complex are taken to interconvert freely.", "structures": "The lowest few forms of each molecule and the lowest path's saddles were relaxed in ωB97X-D3(BJ), in def2-TZVP with def2-SVP on C and H. So were that path's intermediates, and the reactants' complex and the deepest one where the potential binds them by over 34 kJ/mol, in one whole spin. That functional also gave the harmonic vibrations (by finite differences), the dipoles, the Mayer bond orders and the Hirshfeld charges, whose free atoms are spherical, spin-restricted Hartree–Fock ones.", "energies": "Single points on those structures in def2-TZVPD, with no counterpoise correction. ωB97M-V is the main method, and each molecule has the spin that is lowest in it. Open shells are unrestricted, and so is a singlet saddle, pair's complex or molecule with a partly filled d shell, where ωB97X-D3(BJ) finds that lower. Those states were tested for stability only in that functional, from which the others start. The d⁰ molecules of Cr, Ru and Os were tested too, unless a doubt says otherwise, but are taken as open shells only where all four functionals prefer that by 8 kJ/mol or more, since exact exchange favours it. Other singlet molecules are restricted and untested. r²SCAN has no exact exchange, and usually puts barriers too low. Spin–orbit coupling is left out, but for the levels of free O, OH and halogen atoms, which are from separate first-order PBE0 runs in our DFT code.", "CCSD(T)": "On restricted Hartree–Fock orbitals with a frozen core, in def2-TZVPP, plus MP2's change on going to def2-QZVPP. It isn't extrapolated to a complete basis. Transition metals' outer s and p shells, and the d shells of Ga to Br and In to I, are correlated in these valence bases with no counterpoise correction, which overbinds their saddles and complexes (by up to 26 kJ/mol, or 39%, in a few tests in MP2).", "thermal_terms": "Ideal gases at 1 bar, of rigid rotors with unscaled harmonic vibrations, each in one conformer. The entropy of modes under about 100 cm⁻¹ is damped by Grimme's formula. All the methods share these terms.", "rates": "Transition-state theory from the free reactants over each saddle, with Eckart's tunnelling. That is in series with their meeting, as hard spheres 5 Å across, and with the products' parting, by detailed balance with such a meeting (or for a single product, with its falling apart at kT/h). They're forward rates, in the limit of high pressure, with any complex in a steady state. An error of 10 kJ/mol changes one eightfold at 300 °C. The shared entropies' error can be tenfold too, and isn't in the spread."}, "known_errors": ["Against measurements on small molecules, ωB97M-V missed three of our five marks. Its reaction enthalpies are off by 7 kJ/mol on average (8%) in 27 cases with no transition metal, which passed, and by 20 (24%) in 14 with one, which missed. Its 16 rates of abstraction are off threefold on average, which passed. Its 12 other rates are off twentyfold, and their changes between like cases by 106%, which missed. The worst are its only two of transition metals: Ti(NMe2)4 with NH3 is ten million times too slow, for no known reason, and Fe(CO)4 with H2, which changes spin, 20,000 times too fast. Its 20 activation energies are off by 7 kJ/mol (42%), which missed. In that order CCSD(T), which lacks that Ti case, is off by 6%, 16%, elevenfold, eightfold and 21%. Four more cases have no calculated rate. Nearly all the rates are of silanes and germanes, and none is of Mo, W, Ru, Rh or Ir, nor of an exchange between centres, a silylation, an addition to an oxo or a transfer of O.", "In 47 random cases with a rate, most of them small, a separate search from other random starts gave one over ten times higher in 1 (2%), by 300,000 times, and over ten times lower in 2.", "DFT refines only the potential's lowest saddle for a stage, unless that fails. "], "molecules": {"TaHF4": {"spin": "singlet", "reacting_bonds": ["Ta–F 1.85 Å, order 1.06"], "charges_e": ["Ta +0.94"], "dipole_D": 0.06, "symmetry_number": 2}, "BH3": {"spin": "singlet", "reacting_bonds": ["B–H 1.20 Å, order 0.98"], "charges_e": ["B +0.18"], "dipole_D": 0.0, "symmetry_number": 6}, "TaH2F3": {"spin": "singlet", "reacting_bonds": ["Ta–H 1.75 Å, order 0.97"], "charges_e": ["Ta +0.84"], "dipole_D": 0.05, "symmetry_number": 2}, "BH2F": {"spin": "singlet", "reacting_bonds": ["B–F 1.32 Å, order 1.21"], "charges_e": ["B +0.26"], "dipole_D": 0.79, "symmetry_number": 2}}, "reaction_enthalpy_at_298_K_kJ_mol": {"ωB97M-V": 36.1, "PW6B95-D3(BJ)": 31.8, "PBE0-D3(BJ)": 33.3, "r²SCAN-D4": 42.3, "CCSD(T)": 40.3, "range": "10.5 kJ/mol, 29% of their mean size", "signs": "agree"}, "of_which_zero_point_kJ_mol": 3.7, "reaction_entropy_at_298_K_J_mol_K": 14.2, "ωB97M-V_reaction_free_energy_at_1_bar_kJ_mol": {"100 °C": 30.9, "200 °C": 29.6, "300 °C": 28.5, "400 °C": 27.5}, "paths": [{"whole_spin": "singlet", "tries": 64, "path": "The lowest found. A lower one may exist.", "stages": [{"no_barrier": "On the potential the free reactants can fall together into an intermediate with both the old and the new bonds with no barrier. ωB97X-D3(BJ) single points at 23 places on that approach, from +0 to -75 kJ/mol over those molecules in their lowest spins, show none over 4 kJ/mol, though one between two of them wouldn't show, and that functional and basis tend to bind more than ωB97M-V does."}, {"no_barrier": "On the potential the free products can fall together into an intermediate with both the old and the new bonds with no barrier. ωB97X-D3(BJ) single points at 22 places on that approach, from +1 to -111 kJ/mol over those molecules in their lowest spins, show none over 4 kJ/mol, though one between two of them wouldn't show, and that functional and basis tend to bind more than ωB97M-V does."}], "lowest_complexes_found": [{"what": "the reactants' complex", "enthalpy_over_the_free_reactants_at_298_K_kJ_mol": {"ωB97M-V": -141.9, "PW6B95-D3(BJ)": -159.5, "PBE0-D3(BJ)": -163.9, "r²SCAN-D4": -165.9, "range": "24.0 kJ/mol, 15% of their mean size", "signs": "agree"}, "entropy_at_298_K_J_mol_K": -169.6, "parting": ["Ta–F 1.86 Å, order 1.08", "B–H 1.25 Å, order 0.65"], "forming": ["Ta–H 2.08 Å, order 0.30", "B–F 3.01 Å, order 0.00"], "other_bonds_between_the_two": ["Ta–B 2.26 Å, order 0.60", "Ta–H 2.08 Å, order 0.30", "H–B 1.25 Å, order 0.65"], "charge_on_the_first_reactants_atoms_e": 0.1}, {"what": "an intermediate with both the old and the new bonds", "enthalpy_over_the_free_reactants_at_298_K_kJ_mol": {"ωB97M-V": -58.0, "PW6B95-D3(BJ)": -67.0, "PBE0-D3(BJ)": -67.2, "r²SCAN-D4": -67.7, "range": "9.7 kJ/mol, 15% of their mean size", "signs": "agree"}, "entropy_at_298_K_J_mol_K": -149.0, "parting": ["Ta–F 2.08 Å, order 0.50", "B–H 1.31 Å, order 0.50"], "forming": ["Ta–H 1.94 Å, order 0.46", "B–F 1.52 Å, order 0.60"], "other_bonds_between_the_two": ["Ta–B 2.59 Å, order 0.20"], "charge_on_the_first_reactants_atoms_e": 0.11}]}], "rates": {"no_saddle": "The methods enter only by the reaction's free energy, so their agreement says nothing of the rate's error.", "°C": [100, 200, 300, 400], "log10_rate_constant_cm3_per_molecule_and_s": {"ωB97M-V": [-13.7, -12.6, -11.9, -11.4], "PW6B95-D3(BJ)": [-13.1, -12.1, -11.5, -11.1], "PBE0-D3(BJ)": [-13.3, -12.3, -11.6, -11.2], "r²SCAN-D4": [-14.6, -13.3, -12.5, -11.9], "CCSD(T)": [-14.3, -13.1, -12.3, -11.7], "range": [1.5, 1.2, 1.0, 0.8]}, "ωB97M-V_log10_chance_per_collision": [-4.5, -3.4, -2.8, -2.3], "ωB97M-V_limited_at_300_°C_by": "the products' parting, so this is only a ceiling, and the need to line up can make the real rate far lower"}, "doubts": ["Some of these results are doubtful; see the notes after them."], "notes_on_the_results": {"doubts": ["At 100 °C and 1 bar a complex's free energy in ωB97M-V is 79 kJ/mol under both the free reactants' and the products'. So once collisions have cooled it the pair can be held there, and the products may come far more slowly than this rate, which counts only free reactants."]}, "run_times": ["search over shapes, conformers and spins, with the learned potential OrbMol-v2, 4 runs (4 to 6 atoms): 12 to 38 s each on 4 vCPUs (AMD EPYC).", "ωB97X-D3(BJ) relaxations and vibrations, and single points in four functionals, in PySCF, 3 runs (6 atoms): 101 to 149 s each on 8 vCPUs (AMD EPYC, Intel Xeon).", "ωB97X-D3(BJ) relaxations and vibrations, and single points in four functionals, in PySCF, 2 runs (4 atoms): 14 to 30 s each on 4 vCPUs (AMD EPYC).", "search for a reaction's path, with the learned potential OrbMol-v2 (10 atoms): 195 s on 16 vCPUs (AMD EPYC).", "ωB97X-D3(BJ) single points along a path, in PySCF, 2 runs (10 atoms): 191 to 213 s each on 8 vCPUs (AMD EPYC).", "ωB97X-D3(BJ) relaxation of a complex, its vibrations, and single points in four functionals, in PySCF, 2 runs (10 atoms): 410 to 610 s each on 8 vCPUs (AMD EPYC, Intel Xeon).", "CCSD(T) in a triple-zeta basis, and MP2 in that and a quadruple-zeta one, in PySCF, 2 runs (6 atoms): 172 to 214 s each on 8 vCPUs (AMD EPYC, Intel Xeon).", "CCSD(T) in a triple-zeta basis, and MP2 in that and a quadruple-zeta one, in PySCF, 2 runs (4 atoms): 5 to 11 s each on 4 vCPUs (AMD EPYC).", "search for forms with the ligands in other places, with the learned potential OrbMol-v2 (6 atoms): 34 s on 4 vCPUs (AMD EPYC)."]}